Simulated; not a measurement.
{"series": "Ni clusters on bare θ-TaN(0001), ending in Ta", "what_changes": "the number of atoms", "about": "These values are gathered from the members' own records, and the series may have further members that aren't given here. A pair of members is compared in the methods that have both. The methods disagree on it if two put it in opposite orders, each by more than any stated margin, and it's otherwise too close to tell if one is within that margin. Signs are counted likewise. A percentage is null where the mean size is within the margin. Agreement between methods doesn't show that they're right.", "quantities": [{"quantity": "binding of the last atom, against a lone adatom, in eV", "methods_and_checks": ["Slab DFT in our DFT code, on the lowest flat and heaped clusters that a search with learned potentials and DFT found. Each semilocal method relaxed those, and any hybrid's or VASP's values are single points. A positive binding is a gain. One that breaks or much stretches a bond of the slab counts as reacted, and is used only where no other was found, or where most clusters react. A cluster is heaped if an atom sits on top of others, or stands over 1.2 Å above one and clearly further from the slab, so an upright one counts. Any other is called flat, and can be tilted, puckered or even three-dimensional. Either may be a saddle. This method missed our own marks against measurements. In r²SCAN+rVV10, dimers' binding on metals had a median error of 47% (0.09 eV; always guessing the measured median gives 34%), too strong in 6 of 14, with the right sign in 10 of 11 changes over 0.1 eV. Lone atoms' binding, nearly all on metals, had a median error of 26% (0.53 eV; always guessing the measured median gives 15%), too strong in 21 of 26, with the right sign in 48 of 62 changes over 0.1 eV. Whether the flat cluster of six is the lower gave the observed wetting in 50 of 59 pairs, and wrongly said 'wets' in 9 and 'does not wet' in 0, while guessing that metals alone are wetted gets 50. No nitride, silica or passivated face was among these. The search can miss a form's lowest cluster, and the slab, its mesh or a sheet's cell can be too small. A search of twice the effort from another seed, on 25 random pairs whose surface mostly stays intact, ended over 0.1 eV lower for 8 of 129 structures and as much higher for 1 (by at most 1.2 eV, or 11% of that one's binding against free atoms). It found 6 forms that the first hadn't, and missed 3. With a denser mesh (and a metal one layer thicker) or a wider sheet, the binding per atom of 12 clusters of four against free atoms moved by at most 0.09 eV (2%). Heaped less flat moved by at most 0.11 eV (10% of its mean size), but for one case whose new search missed the lowest heap, by 2.0 eV."], "members": [{"member": "2 atoms", "note": "Its own record lists doubts.", "PBEsol": 0.03, "RPBE": -0.04}, {"member": "3 atoms", "note": "Its own record lists doubts.", "PBEsol": 0.16, "RPBE": 0.0}, {"member": "4 atoms", "note": "Its own record lists doubts.", "PBEsol": 0.1, "RPBE": -0.05}, {"member": "5 atoms", "note": "Its own record lists doubts.", "PBEsol": 0.29}, {"member": "6 atoms", "note": "Its own record lists doubts.", "PBEsol": 0.42, "RPBE": 0.26}]}, {"quantity": "energy per atom over the bulk metal, in eV", "methods_and_checks": ["Slab DFT in our DFT code, on the lowest flat and heaped clusters that a search with learned potentials and DFT found. Each semilocal method relaxed those, and any hybrid's or VASP's values are single points. A positive binding is a gain. One that breaks or much stretches a bond of the slab counts as reacted, and is used only where no other was found, or where most clusters react. A cluster is heaped if an atom sits on top of others, or stands over 1.2 Å above one and clearly further from the slab, so an upright one counts. Any other is called flat, and can be tilted, puckered or even three-dimensional. Either may be a saddle. This method missed our own marks against measurements. In r²SCAN+rVV10, dimers' binding on metals had a median error of 47% (0.09 eV; always guessing the measured median gives 34%), too strong in 6 of 14, with the right sign in 10 of 11 changes over 0.1 eV. Lone atoms' binding, nearly all on metals, had a median error of 26% (0.53 eV; always guessing the measured median gives 15%), too strong in 21 of 26, with the right sign in 48 of 62 changes over 0.1 eV. Whether the flat cluster of six is the lower gave the observed wetting in 50 of 59 pairs, and wrongly said 'wets' in 9 and 'does not wet' in 0, while guessing that metals alone are wetted gets 50. No nitride, silica or passivated face was among these. The search can miss a form's lowest cluster, and the slab, its mesh or a sheet's cell can be too small. A search of twice the effort from another seed, on 25 random pairs whose surface mostly stays intact, ended over 0.1 eV lower for 8 of 129 structures and as much higher for 1 (by at most 1.2 eV, or 11% of that one's binding against free atoms). It found 6 forms that the first hadn't, and missed 3. With a denser mesh (and a metal one layer thicker) or a wider sheet, the binding per atom of 12 clusters of four against free atoms moved by at most 0.09 eV (2%). Heaped less flat moved by at most 0.11 eV (10% of its mean size), but for one case whose new search missed the lowest heap, by 2.0 eV."], "members": [{"member": "2 atoms", "note": "Its own record lists doubts.", "PBEsol": -0.21, "r²SCAN+rVV10": -0.12, "RPBE": -0.41}, {"member": "3 atoms", "note": "Its own record lists doubts.", "PBEsol": -0.26, "r²SCAN+rVV10": -0.16, "RPBE": -0.41}, {"member": "4 atoms", "note": "Its own record lists doubts.", "PBEsol": -0.27, "r²SCAN+rVV10": -0.17, "RPBE": -0.4}, {"member": "5 atoms", "note": "Its own record lists doubts.", "PBEsol": -0.31, "r²SCAN+rVV10": -0.21}, {"member": "6 atoms", "note": "Its own record lists doubts.", "PBEsol": -0.36, "r²SCAN+rVV10": -0.27, "RPBE": -0.48}]}, {"quantity": "heaped less flat, for the whole cluster (positive if flat is lower), in eV", "methods_and_checks": ["Slab DFT in our DFT code, on the lowest flat and heaped clusters that a search with learned potentials and DFT found. Each semilocal method relaxed those, and any hybrid's or VASP's values are single points. A positive binding is a gain. One that breaks or much stretches a bond of the slab counts as reacted, and is used only where no other was found, or where most clusters react. A cluster is heaped if an atom sits on top of others, or stands over 1.2 Å above one and clearly further from the slab, so an upright one counts. Any other is called flat, and can be tilted, puckered or even three-dimensional. Either may be a saddle. This method missed our own marks against measurements. In r²SCAN+rVV10, dimers' binding on metals had a median error of 47% (0.09 eV; always guessing the measured median gives 34%), too strong in 6 of 14, with the right sign in 10 of 11 changes over 0.1 eV. Lone atoms' binding, nearly all on metals, had a median error of 26% (0.53 eV; always guessing the measured median gives 15%), too strong in 21 of 26, with the right sign in 48 of 62 changes over 0.1 eV. Whether the flat cluster of six is the lower gave the observed wetting in 50 of 59 pairs, and wrongly said 'wets' in 9 and 'does not wet' in 0, while guessing that metals alone are wetted gets 50. No nitride, silica or passivated face was among these. The search can miss a form's lowest cluster, and the slab, its mesh or a sheet's cell can be too small. A search of twice the effort from another seed, on 25 random pairs whose surface mostly stays intact, ended over 0.1 eV lower for 8 of 129 structures and as much higher for 1 (by at most 1.2 eV, or 11% of that one's binding against free atoms). It found 6 forms that the first hadn't, and missed 3. With a denser mesh (and a metal one layer thicker) or a wider sheet, the binding per atom of 12 clusters of four against free atoms moved by at most 0.09 eV (2%). Heaped less flat moved by at most 0.11 eV (10% of its mean size), but for one case whose new search missed the lowest heap, by 2.0 eV."], "members": [{"member": "4 atoms", "note": "Its own record lists doubts.", "PBEsol": 2.01, "r²SCAN+rVV10": 1.85, "RPBE": 1.73}, {"member": "5 atoms", "note": "Its own record lists doubts.", "PBEsol": 1.95, "r²SCAN+rVV10": 1.9, "RPBE": 1.7}, {"member": "6 atoms", "note": "Its own record lists doubts.", "PBEsol": 2.07, "r²SCAN+rVV10": 2.05, "RPBE": 1.83}], "agreement": {"margin": 0.05, "r²SCAN+rVV10 against PBEsol": {"on_each_member's_sign": {"agree": 3, "disagree": 0}, "on_each_pair's_order": {"agree": 2, "disagree": 0, "too_close_to_tell": 1}, "mean_difference": -0.0767, "mean_absolute_difference_as_percent_of_the_mean_size": 3.8, "mean_absolute_difference_in_changes_between_members_as_percent_of_their_mean_size": 116.7}, "RPBE against PBEsol": {"on_each_member's_sign": {"agree": 3, "disagree": 0}, "on_each_pair's_order": {"agree": 2, "disagree": 0, "too_close_to_tell": 1}, "mean_difference": -0.257, "mean_absolute_difference_as_percent_of_the_mean_size": 12.8, "mean_absolute_difference_in_changes_between_members_as_percent_of_their_mean_size": 33.3}}}]}